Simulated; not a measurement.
{"formula": "La2ScSbO7", "space_group": "Imma", "property": "band gap", "method": {"name": "HSE06, without phonons or spin–orbit coupling, but for the values that name the coupling", "program": "dft"}, "notes": ["The change that spin–orbit coupling makes to the gap is from HSE06 made self-consistent with it.", "Coordinates of k are in the reciprocal axes of the conventional cell."], "structure": {"cell": {"a": 7.535, "b": 7.59, "c": 10.664}, "sites": [["La", "4a", 0, 0, 0], ["La", "4c", 0.25, 0.25, 0.25], ["Sc", "4d", 0.25, 0.25, 0.75], ["Sb", "4b", 0, 0, 0.5], ["O", "4e", 0, 0.25, 0.1277], ["O", "4e", 0, 0.25, 0.4323], ["O", "4e", 0, 0.25, 0.8407], ["O", "16j", 0.1926, 0.0371, 0.6239]], "relaxed_in": "r²SCAN", "starting_structure": "a guess, made by putting other elements into another crystal's structure, and relaxing or resizing it with learned potentials"}, "values": {"band_gap_eV": 4.5, "gap_type": "indirect", "valence_top_at": "zone-boundary point k = (0, 0, 1)", "conduction_bottom_at": "Γ", "least_direct_gap_eV": 4.64, "least_direct_gap_at": "Γ", "band_gap_with_spin_orbit_eV": 4.5, "least_direct_gap_with_spin_orbit_eV": 4.63}, "ground_state": {"method": "r²SCAN", "program": "dft", "energy_above_hull_meV_per_atom": 0, "band_gap_eV": 3.48, "band_gap_with_spin_orbit_eV": 3.49, "magnetic_order": "none"}, "notes_on_the_results": {"on_the_method": {"known_error": "In our tests on crystals other than halides to which it gave 4 to 6 eV, HSE06 missed 14 measured band gaps by 0.4 eV on average, nearly always too narrow, and 28 edges of absorption by as much, either way."}}, "run_times": {"this_property": ["HSE06 single point with band energies (22 atoms, 16 k-points, bands at 3 k-points): 22 s on 16 vCPUs (AMD EPYC).", "HSE06 single point (22 atoms, 16 k-points): 14 s on 16 vCPUs (AMD EPYC).", "HSE06+SOC single point (22 atoms, 16 k-points): 99 s on 16 vCPUs (AMD EPYC).", "Together these used 36 vCPU-minutes."]}}